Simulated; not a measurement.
{"material": "P4/nmm SmSF(001) on F-43m InP(100)", "family": "junctions of semiconductors and insulators", "design": {"substrate": "InP", "film": "SmSF", "fit": 1}, "method": "One abrupt interface between two stoichiometric slabs in vacuum, at 0 K, with the film strained to the substrate. Indices are on the axes of each space group's standard setting. Each crystal was relaxed beforehand in r²SCAN+rVV10 in VASP. The learned potential PET-MAD ranked its faces and endings, and with D3 chose the arrangement, and but for magnetic metals and some other magnets set the film's thinning and inner displacements and each slab's far face, which DFT holds as they are. r²SCAN+rVV10 in our DFT code (PAW, 480 eV, dipole correction) relaxed up to 6 Å on each side of the interface, and the same atoms of each slab alone, for up to three pairs of endings. The values are those of the pair with the highest work of separation less the cost of its two cuts, which is the potential's less what the bare slabs gain in DFT. Band edges are those of the unstrained bulk crystals in HSE06, plus any spin–orbit shift from r²SCAN in VASP, lined up by the atoms' potentials in each slab's middle, and followed to the interface along any field there.", "check_against_measurements": {"summary": "The valence offsets were compared with published measurements on 103 pairs, whatever face was measured, and the conduction offsets on 40, many of them derived from measured gaps. They were 0.91 and 0.93 eV off (root mean square). Half of the valence offsets were within 0.38 eV, but 19 missed by over 1 eV, and the worst by 3.9 eV. Sorted afterwards, those with a face that is said to be made neutral by a partly filled plane, or with a warning of a field, did no better than predicting no change, and those with a gap of over 6 eV were about 1.2 eV off. The work and the dipole are unchecked. About a fifth of the library was added after this comparison: most of its magnets, ordered alloys and semimetals, every crystal of over 24 atoms, and those with Pr, Nd or a noble gas.", "properties": {"valence offset": {"bar": "missed, with a mean error in a change of 0.92 eV, against a bar of 0.35 and 1.76 for predicting no change", "least_change_taken_as_resolved": "0.95 eV"}, "conduction offset": {"bar": "missed, with a mean error in a change of 0.70 eV, against a bar of 0.35 and 1.42 for predicting no change", "least_change_taken_as_resolved": "0.95 eV"}}}, "known_limit": "Where our DFT code holds a lanthanide's 4f shell in the core, it uses pslibrary's PAW files with an added f projector. That projector was set by agreement with VASP, so a repeat in VASP isn't wholly independent. Our DFT code often warns that a k-mesh, which is shifted off Γ, lacks the crystal's symmetry. For 107 bulk crystals with that warning, the HSE06 gaps were within 0.1 eV of VASP's. Its effect on the slabs is untested.", "warnings": ["The 4f electrons of Sm are held in the core, as for a trivalent atom, by pslibrary's PAW files with an added f projector that was set by agreement with VASP.", "Nothing tests how far the two crystals would react in time, or whether this interface could be grown. Other faces, endings or oxygen contents can give very different values."], "caution": "Some of these results are doubtful; see the notes after them.", "substrate": {"formula": "InP", "space_group": "F-43m", "lattice_lengths_A": [5.886, 5.886, 5.886], "face": "(100)", "cells_in_the_ending": 2, "outer_planes_before_relaxing": "In, P₂ at 1.5 Å, In₂ at 2.9 Å", "on_the_relaxed_bare_face": "each element's outermost atom lies at a depth of 0.0 Å for In and 0.3 Å for P", "hse06_gap_eV": 1.38, "r2scan_rvv10_gap_without_spin_orbit_coupling_eV": 1.06, "spin_orbit_coupling_included": true, "bare_ionisation_energy_eV": 5.14, "bare_electron_affinity_eV": 3.76}, "film": {"formula": "SmSF", "space_group": "P4/nmm", "lattice_lengths_A": [3.866, 3.866, 6.854], "face": "(001)", "cells_in_the_ending": 1, "outer_planes_before_relaxing": "S, Sm at 0.9 Å, F₂ at 2.4 Å", "on_the_relaxed_bare_face": "each element's outermost atom lies at a depth of 0.0 Å for S, 1.0 Å for Sm and 2.6 Å for F", "note": "The lattice lengths are the unstrained crystal's, and the bare levels the strained film's.", "hse06_gap_eV": 2.04, "r2scan_rvv10_gap_without_spin_orbit_coupling_eV": 1.6, "spin_orbit_coupling_included": true, "bare_ionisation_energy_eV": 7.23, "bare_electron_affinity_eV": 5.19}, "fit": "5 cells of SmSF(001) on 4 of InP(100), with [2-10] along [01-1], in 69.3 Å² and 154 atoms; the film is strained by −3.7% and −3.7% in the plane and +4.3% along its normal", "values": {"valence_offset_eV": -1.83, "conduction_offset_eV": -1.18, "work_of_separation_J_per_m2": 0.3, "shortest_distance_across_A": 2.93, "interface_dipole_eV": 0.26, "alignment": "staggered (type II), with the lower conduction edge in SmSF and the higher valence edge in InP"}, "standard_errors": {"valence_offset_eV": 0.2, "conduction_offset_eV": 0.2, "interface_dipole_eV": 0.2}, "definitions": {"valence_offset_eV": "The film's valence edge less the substrate's.", "conduction_offset_eV": "The film's conduction edge less the substrate's.", "work_of_separation_J_per_m2": "The energy to part the interface into two relaxed slabs, with the film still strained.", "shortest_distance_across_A": "The shortest distance between an atom of the substrate and one of the film.", "interface_dipole_eV": "How far joining raises the film's levels against the substrate's, from where a common vacuum level puts them.", "standard_errors": "Rough allowances for tied endings, a field in a slab, charge in r²SCAN's bands or a semimetal's gap on the k-mesh. They aren't statistical, and leave out the method's own error."}, "search": ["the learned potential PET-MAD, with D3's dispersion, relaxed 32 placings of 2 pairs of endings, and has a work of separation of 0.42 J/m² for this one", "InP(100) is made neutral by a partly filled outer plane, and ends, before relaxing and in 2 cells of its face, in In, P₂ at 1.5 Å, In₂ at 2.9 Å", "SmSF ends, before relaxing and in one cell of its face, in S, Sm at 0.9 Å, F₂ at 2.4 Å", "the potential has no spin, and was given Y in place of Sm"], "other_endings": ["in the same DFT with InP ending in P, In₂ at 1.5 Å, P₂ at 2.9 Å, which ranks 0.11 J/m² behind: valence offset −1.46 eV, conduction offset −0.81 eV, dipole −0.82 eV and work of separation 0.53 J/m², with a bare ionisation energy of 6.59 eV for InP and S–P nearest across (its joined cell's furthest atom, of In, moved 1.84 Å; less sure, for a field in a slab, next to no gap in the joined cell, states deep in a bare slab's gap, a rearranged joined cell and the start of a reaction or of mixing)"], "bonding": "shortest distance across 2.93 Å (S–In, the film's atom first); contacts within 1.17 times their covalent radii and 0.7 Å of both atoms' shortest: none", "structure": {"cell_A": [[0.0, 8.324, 0.0], [-8.324, 0.0, 0.0], [0.0, 0.0, 57.6]], "symbols": "In P P In In P P In In P P In In P P In In P P In In P P In In P P In In P P In In P P In In P P In In P P In In P P In In P P In In P P In In P P In In P P In S Sm F F Sm S S Sm F F Sm S S Sm F F Sm S S Sm F F Sm S S Sm F F Sm S S Sm F F Sm S S Sm F F Sm S S Sm F F Sm S S Sm F F Sm S S Sm F F Sm S S Sm F F Sm S S Sm F F Sm S S Sm F F Sm S S Sm F F Sm S S Sm F F Sm S", "substrate_atoms": 64, "positions_from_the_learned_potential_A": [[-0.0, 0.0, 7.16], [-8.32, 5.95, 7.36], [-8.32, 2.39, 7.36], [-6.24, 2.08, 8.92], [-2.08, 2.08, 8.92], [-2.09, 4.16, 10.4], [-6.24, 4.16, 10.4], [-0.0, 0.0, 11.87], [0.0, 4.16, 11.87], [-0.0, 6.24, 13.34], [0.0, 2.08, 13.34], [-6.24, 2.08, 14.81], [-2.08, 2.08, 14.81], [-2.08, 4.16, 16.28], [-6.24, 4.16, 16.28], [-0.0, 0.0, 17.75], [0.0, 4.16, 17.75], [-0.0, 6.24, 19.22], [0.0, 2.08, 19.22], [-6.24, 2.08, 20.7], [-2.08, 2.08, 20.7], [-2.08, 4.16, 22.17], [-6.24, 4.16, 22.17], [-0.0, 0.0, 23.64], [0.0, 4.16, 23.64], [-0.01, 6.24, 25.11], [-0.02, 2.09, 25.06], [-6.25, 2.08, 26.51], [-6.24, 6.24, 26.6], [-2.43, 4.13, 28.14], [-6.04, 4.11, 28.06], [-0.06, 3.92, 28.68], [-4.16, 4.17, 7.16], [-4.16, 1.78, 7.36], [-4.16, 6.55, 7.36], [-2.08, 6.24, 8.92], [-6.25, 6.24, 8.92], [-6.25, 8.32, 10.4], [-2.07, 8.32, 10.4], [-4.16, 4.16, 11.87], [-4.16, 0.0, 11.87], [-4.16, 2.08, 13.34], [-4.16, 6.24, 13.34], [-2.08, 6.24, 14.81], [-6.24, 6.24, 14.81], [-6.24, 0.0, 16.28], [-2.08, 0.0, 16.28], [-4.16, 4.16, 17.75], [-4.16, 0.0, 17.75], [-4.16, 2.08, 19.22], [-4.16, 6.24, 19.22], [-2.08, 6.24, 20.7], [-6.24, 6.24, 20.7], [-6.24, 0.0, 22.17], [-2.08, 0.0, 22.17], [-4.16, 4.16, 23.64], [-4.16, 0.0, 23.64], [-4.14, 2.08, 25.07], [-4.15, 6.25, 25.11], [-2.08, 6.25, 26.66], [-2.08, 2.08, 26.59], [-6.44, 0.04, 28.05], [-1.73, 0.04, 28.15], [-4.1, 0.24, 28.69], [-2.92, 3.76, 50.44], [-2.09, 6.26, 49.45], [-3.75, 5.43, 47.9], [-1.25, 4.6, 47.9], [-2.92, 3.76, 46.33], [-2.09, 6.26, 45.47], [-2.92, 3.77, 43.37], [-2.09, 6.26, 42.44], [-3.75, 5.43, 40.85], [-1.26, 4.6, 40.85], [-2.92, 3.76, 39.25], [-2.09, 6.26, 38.32], [-2.92, 3.77, 36.22], [-2.09, 6.26, 35.39], [-3.73, 5.42, 33.82], [-1.25, 4.57, 33.77], [-2.93, 3.81, 32.19], [-2.09, 6.26, 31.28], [-7.91, 5.43, 50.44], [-7.08, 7.92, 49.45], [-0.42, 7.09, 47.9], [-6.25, 6.26, 47.9], [-7.92, 5.43, 46.33], [-7.08, 7.93, 45.47], [-7.91, 5.43, 43.37], [-7.08, 7.93, 42.44], [-0.42, 7.09, 40.85], [-6.25, 6.26, 40.85], [-7.91, 5.43, 39.25], [-7.08, 7.93, 38.32], [-7.91, 5.43, 36.22], [-7.09, 7.93, 35.41], [-0.44, 7.1, 33.82], [-6.25, 6.26, 33.86], [-7.9, 5.46, 32.35], [-7.08, 7.9, 31.35], [-1.25, 0.43, 50.44], [-0.42, 2.93, 49.45], [-2.09, 2.1, 47.9], [-7.91, 1.27, 47.9], [-1.26, 0.43, 46.33], [-0.42, 2.93, 45.47], [-1.25, 0.44, 43.37], [-0.42, 2.93, 42.44], [-2.09, 2.1, 40.85], [-7.92, 1.27, 40.85], [-1.26, 0.43, 39.25], [-0.42, 2.93, 38.32], [-1.25, 0.44, 36.22], [-0.43, 2.93, 35.38], [-2.09, 2.1, 33.68], [-7.93, 1.29, 33.77], [-1.24, 0.39, 32.19], [-0.36, 2.96, 31.19], [-6.25, 2.1, 50.44], [-5.42, 4.59, 49.45], [-7.08, 3.76, 47.9], [-4.58, 2.93, 47.9], [-6.25, 2.1, 46.33], [-5.42, 4.6, 45.47], [-6.25, 2.1, 43.37], [-5.42, 4.6, 42.44], [-7.08, 3.77, 40.85], [-4.59, 2.93, 40.85], [-6.25, 2.1, 39.25], [-5.42, 4.6, 38.32], [-6.25, 2.1, 36.22], [-5.41, 4.59, 35.41], [-7.09, 3.75, 33.8], [-4.56, 2.91, 33.77], [-6.25, 2.1, 32.29], [-5.41, 4.63, 31.34], [-4.58, 7.09, 50.44], [-3.75, 1.26, 49.45], [-5.42, 0.43, 47.9], [-2.92, 7.93, 47.9], [-4.59, 7.09, 46.33], [-3.75, 1.27, 45.47], [-4.58, 7.1, 43.37], [-3.75, 1.27, 42.44], [-5.42, 0.44, 40.85], [-2.92, 7.93, 40.85], [-4.58, 7.09, 39.25], [-3.75, 1.27, 38.32], [-4.58, 7.1, 36.22], [-3.74, 1.27, 35.38], [-5.41, 0.45, 33.8], [-2.92, 7.95, 33.77], [-4.6, 7.06, 32.35], [-3.81, 1.24, 31.19]], "relaxed_positions_A": [[-0.0, 0.0, 7.16], [-8.32, 5.95, 7.36], [-8.32, 2.39, 7.36], [-6.24, 2.08, 8.92], [-2.08, 2.08, 8.92], [-2.09, 4.16, 10.4], [-6.24, 4.16, 10.4], [0.0, 0.0, 11.87], [0.0, 4.16, 11.87], [0.0, 6.24, 13.34], [0.0, 2.08, 13.34], [-6.24, 2.08, 14.81], [-2.08, 2.08, 14.81], [-2.08, 4.16, 16.28], [-6.24, 4.16, 16.28], [0.0, 0.0, 17.75], [0.0, 4.16, 17.75], [0.0, 6.24, 19.22], [0.0, 2.08, 19.22], [-6.24, 2.08, 20.7], [-2.08, 2.08, 20.7], [-2.08, 4.16, 22.17], [-6.24, 4.16, 22.17], [0.0, 0.0, 23.64], [0.0, 4.16, 23.64], [-0.02, 6.23, 25.12], [-0.03, 2.09, 25.08], [-6.25, 2.08, 26.51], [-6.24, 6.24, 26.58], [-2.44, 4.14, 28.18], [-5.98, 4.12, 28.08], [-0.04, 4.0, 28.5], [-4.16, 4.17, 7.16], [-4.16, 1.78, 7.36], [-4.16, 6.55, 7.36], [-2.08, 6.24, 8.92], [-6.25, 6.24, 8.92], [-6.25, 8.32, 10.4], [-2.07, 8.32, 10.4], [-4.16, 4.16, 11.87], [-4.16, 0.0, 11.87], [-4.16, 2.08, 13.34], [-4.16, 6.24, 13.34], [-2.08, 6.24, 14.81], [-6.24, 6.24, 14.81], [-6.24, 0.0, 16.28], [-2.08, 0.0, 16.28], [-4.16, 4.16, 17.75], [-4.16, 0.0, 17.75], [-4.16, 2.08, 19.22], [-4.16, 6.24, 19.22], [-2.08, 6.24, 20.7], [-6.24, 6.24, 20.7], [-6.24, 0.0, 22.17], [-2.08, 0.0, 22.17], [-4.16, 4.16, 23.64], [-4.16, 0.0, 23.64], [-4.14, 2.08, 25.08], [-4.14, 6.25, 25.12], [-2.08, 6.25, 26.66], [-2.08, 2.08, 26.6], [-6.51, 0.03, 28.08], [-1.73, 0.03, 28.18], [-4.13, 0.17, 28.5], [-2.92, 3.76, 50.63], [-2.09, 6.26, 49.64], [-3.75, 5.43, 48.09], [-1.25, 4.6, 48.09], [-2.92, 3.76, 46.52], [-2.09, 6.26, 45.66], [-2.92, 3.76, 43.56], [-2.09, 6.26, 42.63], [-3.75, 5.43, 41.03], [-1.26, 4.6, 41.03], [-2.92, 3.76, 39.44], [-2.09, 6.26, 38.51], [-2.92, 3.76, 36.41], [-2.09, 6.26, 35.49], [-3.73, 5.42, 33.91], [-1.26, 4.58, 33.87], [-2.92, 3.78, 32.22], [-2.09, 6.26, 31.3], [-7.91, 5.43, 50.63], [-7.08, 7.92, 49.64], [-0.42, 7.09, 48.09], [-6.25, 6.26, 48.09], [-7.92, 5.43, 46.52], [-7.08, 7.93, 45.66], [-7.91, 5.43, 43.56], [-7.08, 7.93, 42.63], [-0.42, 7.09, 41.03], [-6.25, 6.26, 41.03], [-7.91, 5.43, 39.44], [-7.08, 7.93, 38.51], [-7.91, 5.43, 36.41], [-7.09, 7.93, 35.5], [-0.44, 7.1, 33.91], [-6.25, 6.26, 33.95], [-7.91, 5.45, 32.36], [-7.08, 7.9, 31.38], [-1.25, 0.43, 50.63], [-0.42, 2.93, 49.64], [-2.09, 2.1, 48.09], [-7.91, 1.27, 48.09], [-1.26, 0.43, 46.52], [-0.42, 2.93, 45.66], [-1.25, 0.44, 43.56], [-0.42, 2.93, 42.63], [-2.09, 2.1, 41.03], [-7.92, 1.27, 41.03], [-1.25, 0.43, 39.44], [-0.42, 2.93, 38.51], [-1.25, 0.44, 36.41], [-0.43, 2.93, 35.49], [-2.09, 2.1, 33.81], [-7.93, 1.28, 33.88], [-1.25, 0.42, 32.22], [-0.36, 2.95, 31.22], [-6.25, 2.1, 50.63], [-5.42, 4.59, 49.64], [-7.08, 3.76, 48.09], [-4.58, 2.93, 48.09], [-6.25, 2.1, 46.52], [-5.42, 4.6, 45.66], [-6.25, 2.1, 43.56], [-5.42, 4.6, 42.63], [-7.08, 3.76, 41.03], [-4.59, 2.93, 41.03], [-6.25, 2.1, 39.44], [-5.42, 4.6, 38.51], [-6.25, 2.1, 36.41], [-5.41, 4.59, 35.5], [-7.09, 3.75, 33.9], [-4.57, 2.92, 33.88], [-6.25, 2.1, 32.32], [-5.42, 4.63, 31.37], [-4.58, 7.09, 50.63], [-3.75, 1.26, 49.64], [-5.41, 0.43, 48.09], [-2.92, 7.93, 48.09], [-4.59, 7.09, 46.52], [-3.75, 1.27, 45.66], [-4.58, 7.09, 43.56], [-3.75, 1.27, 42.63], [-5.42, 0.44, 41.03], [-2.92, 7.93, 41.03], [-4.58, 7.09, 39.44], [-3.75, 1.27, 38.51], [-4.58, 7.09, 36.41], [-3.74, 1.27, 35.48], [-5.41, 0.45, 33.9], [-2.91, 7.95, 33.87], [-4.59, 7.07, 32.36], [-3.81, 1.25, 31.22]], "largest_force_eV_per_A": 0.058}, "notes_on_the_results": {"warnings": ["InP's bare levels, and so the dipole, are those of its partly filled plane, and may be far from a real surface's. So may the line-up, where the crystals hardly bond.", "The slab of SmSF carries a field, by which its levels are put 0.14 eV lower at the interface than in its middle. The values are less sure for that.", "In the slab of SmSF, the elements' potentials have shifted from the bulk's by amounts that differ by 0.47 eV, and their mean places its edges.", "In r²SCAN's narrower gaps the two crystals' bands overlap, so charge that passes between them may make the offsets too small."]}, "run_times": ["structure search with the learned potential PET-MAD and D3 (154 atoms): 242 s on 16 vCPUs (AMD EPYC).", "r²SCAN+rVV10 potentials and edges of a bulk crystal in our DFT code, 2 runs (2 to 6 atoms): 4 to 13 s each on 16 vCPUs (AMD EPYC, Intel Xeon).", "HSE06 band edges of a bulk crystal in our DFT code (2 atoms): 19 s on 16 vCPUs (Intel Xeon).", "HSE06 band edges of a bulk crystal in our DFT code (6 atoms): 72 s on 16 vCPUs (Intel Xeon).", "r²SCAN+rVV10 relaxation of a slab in our DFT code, 5 runs (64 to 154 atoms): 37 to 608 s each on 16 vCPUs (AMD EPYC, Intel Xeon).", "r²SCAN+rVV10 single point of a slab in our DFT code, 5 runs (64 to 154 atoms): 33 to 683 s each on 16 vCPUs (AMD EPYC, Intel Xeon)."]}